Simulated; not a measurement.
{"series": "Local modes of C_Si–C_Si in 4H-SiC, by charge", "what_changes": "the charge", "about": "These values are gathered from the members' own records, and the series may have further members that aren't given here. A pair of members is compared in the methods that have both. The methods disagree on it if two put it in opposite orders, each by more than any stated margin, and it's otherwise too close to tell if one is within that margin. Signs are counted likewise. A percentage is null where the mean size is within the margin. Agreement between methods doesn't show that they're right.", "quantities": [{"quantity": "the harmonic wavenumber of the highest local vibrational mode of the defect's light atoms and their neighbours, in cm⁻¹", "methods_and_checks": ["Plane-wave PAW DFT in VASP, by finite displacements, in cells of 64 to 224 sites. Each method relaxes the defect itself, on one fixed lattice. A mode counts as local only outside the host's phonon bands, so a defect with none may still vibrate faster than one whose mode lies in a gap between them. Another method's value is for the mode that is highest in r²SCAN, though it may not be that method's own highest. It's r²SCAN's value times their ratio, which may be from a smaller cell or fewer k-points. A small v is a vacancy. For modes of heavier atoms, r²SCAN passed a check against 45 measured lines in semiconductors, with none in an oxide. It found no mode for one. Its harmonic values of the rest were 2.0% off on average and 9% at worst, and its changes between defects in one host were 8% off, with the right sign in 269 of the 270 that were over 3%. HSE06 was about 2% off, and PBEsol and RPBE 3 to 4% too low."], "members": [{"member": "+1", "note": "In r²SCAN it lies 5% above the host's phonon bands, but so near them that the longest longitudinal optical waves, which the cell lacks, may reach it. The light atom with the largest share is C (54%), which is nearest to C at 1.53 Å and C at 1.53 Å.", "r²SCAN": 1002.0, "HSE06": 1039.0, "PBEsol": 1006.0, "RPBE": 999.0}, {"member": "+2", "note": "In r²SCAN it lies 12% above the host's phonon bands. The light atom with the largest share is C (53%), which is nearest to C at 1.50 Å and C at 1.62 Å. Its form may be metastable in r²SCAN. Its structure changed much as it was relaxed.", "r²SCAN": 1074.0, "HSE06": 1177.0, "PBEsol": 1054.0, "RPBE": 1043.0}], "agreement": {"margin": 10.0, "all methods": {"on_each_member's_sign": {"agree": 2, "disagree": 0}, "on_each_pair's_order": {"agree": 1, "disagree": 0}}, "HSE06 against r²SCAN": {"on_each_member's_sign": {"agree": 2, "disagree": 0}, "on_each_pair's_order": {"agree": 1, "disagree": 0}, "mean_difference": 70.0, "mean_absolute_difference_as_percent_of_the_mean_size": 6.7, "mean_absolute_difference_in_changes_between_members_as_percent_of_their_mean_size": 91.7}, "PBEsol against r²SCAN": {"on_each_member's_sign": {"agree": 2, "disagree": 0}, "on_each_pair's_order": {"agree": 1, "disagree": 0}, "mean_difference": -8.0, "mean_absolute_difference_as_percent_of_the_mean_size": 1.2, "mean_absolute_difference_in_changes_between_members_as_percent_of_their_mean_size": 33.3}, "RPBE against r²SCAN": {"on_each_member's_sign": {"agree": 2, "disagree": 0}, "on_each_pair's_order": {"agree": 1, "disagree": 0}, "mean_difference": -17.0, "mean_absolute_difference_as_percent_of_the_mean_size": 1.6, "mean_absolute_difference_in_changes_between_members_as_percent_of_their_mean_size": 38.9}}}]}